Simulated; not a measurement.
{"formula": "Fr2CdBr2Cl2", "space_group": "I4/mmm", "property": "band gap", "method": {"name": "HSE06, without phonons or spin–orbit coupling, but for the values that name the coupling", "program": "dft", "known_error": "In our tests on 31 oxides and halides of Zn, Cd, Ga, In, Ge, Sn or Sb, HSE06's gap was nearly always narrower than the measured one, by 0.55 eV on average."}, "notes": ["The change that spin–orbit coupling makes to the gap is from HSE06 made self-consistent with it.", "Coordinates of k are in the reciprocal axes of the conventional cell.", "The remaining notes are on the crystal's structure and ground state.", "Nearly all the compounds of Fr from which the hull is built are copies of like elements' compounds, so a missing competing phase is likelier than usual."], "values": {"band_gap_eV": 4.0, "gap_type": "indirect", "valence_top_at": "zone-boundary point k = (0.5, 0.5, 0)", "conduction_bottom_at": "Γ", "least_direct_gap_eV": 4.25, "least_direct_gap_at": "Γ", "band_gap_with_spin_orbit_eV": 3.86, "least_direct_gap_with_spin_orbit_eV": 4.02}, "structure": {"cell": {"a": 5.338, "c": 17.688}, "sites": [["Fr", "4e", 0, 0, 0.3623], ["Cd", "2a", 0, 0, 0], ["Br", "4e", 0, 0, 0.1541], ["Cl", "4c", 0, 0.5, 0]], "relaxed_in": "r²SCAN+rVV10", "starting_structure": "a guess, made by putting other elements into another crystal's structure, with its cell estimated from like compounds, by learned potentials and a fit to DFT's volumes"}, "ground_state": {"method": "r²SCAN+rVV10", "program": "dft", "energy_above_hull_meV_per_atom": 0, "band_gap_eV": 3.36, "band_gap_with_spin_orbit_eV": 3.22, "magnetic_order": "none"}, "run_times": {"this_property": ["HSE06 single point with band energies, 2 runs (7 atoms): 5 s (3×3×3 k-mesh, bands at 1 k-point) and 15 s (32 k-points, bands at 4 k-points) on 16 vCPUs.", "HSE06+SOC single point with band energies (7 atoms, 3×3×3 k-mesh, bands at 1 k-point): 5.1 min on 32 vCPUs (Intel Xeon).", "Together these used 2.8 vCPU-hours."]}}